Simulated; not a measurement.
{"series": "Adsorption of AlMe2Cl on monoclinic HfO₂(001)", "what_changes": "how the surface is ended", "about": "These values are gathered from the members' own records, and the series may have further members that aren't given here. A pair of members is compared in the methods that have both. The methods disagree on it if two put it in opposite orders, each by more than any stated margin, and it's otherwise too close to tell if one is within that margin. Signs are counted likewise. A percentage is null where the mean size is within the margin. Agreement between methods doesn't show that they're right.", "quantities": [{"quantity": "adsorption energy, in eV", "methods_and_checks": ["Plane-wave PAW DFT, with one adsorbate in a periodic slab's cell. A learned potential proposed the poses, r²SCAN+rVV10 relaxed the best, and the other functionals took its lowest structure, which they relaxed again on metals and left as it was elsewhere, so another form may be lower in them. Each value is for the lowest structure found in which the adsorbate stays whole, counted from the clean slab and the free adsorbate, and is negative for binding. A member that reacted in every start, or in effect in its lowest structure, is missing. Reactions weren't searched for and no barrier was calculated, so a member with no remark on a lower product may be only metastable too. Members can also differ in their cell, as each one's coverage shows, and unlike surfaces in their slab's thickness and in how fully they're ended."], "members": [{"member": "bare monoclinic HfO₂(001)", "note": "0.9 per nm²; Cl bonded to the surface's Hf at 2.46 Å, with 1 Hf–O bond of the slab opened; counted from a metastable form of the clean slab; counted from the monomer, though its vapour can be largely dimers; its class is unchecked against measurements", "r²SCAN+rVV10": -3.39, "rev-vdW-DF2": -2.9, "RPBE-D3": -2.68, "HSE06-D3": -3.56, "ωB97M-V": -3.39}, {"member": "fluorinated monoclinic HfO₂(001), with 7.6 bridging F per nm²", "note": "0.9 per nm²; Cl bonded to the surface's Hf at 2.60 Å; counted from a metastable form of the clean slab; counted from the monomer, though its vapour can be largely dimers; its class is unchecked against measurements", "r²SCAN+rVV10": -2.15, "rev-vdW-DF2": -1.82, "RPBE-D3": -1.63, "HSE06-D3": -2.24, "ωB97M-V": -2.2}, {"member": "aminated monoclinic HfO₂(001), with 3.8 bridging NH₂ and 3.8 bridging OH per nm²", "note": "0.9 per nm²; Al bonded to the surface's O at 1.84 Å, hydrogen-bonded; counted from a metastable form of the clean slab; counted from the monomer, though its vapour can be largely dimers; its class is unchecked against measurements", "r²SCAN+rVV10": -2.1, "rev-vdW-DF2": -1.75, "RPBE-D3": -1.69, "HSE06-D3": -2.25, "ωB97M-V": -2.17}, {"member": "hydroxylated monoclinic HfO₂(001), with 7.6 bridging OH per nm²", "note": "0.9 per nm²; Al bonded to the surface's O at 1.82 Å; counted from the monomer, though its vapour can be largely dimers; its class is unchecked against measurements", "r²SCAN+rVV10": -2.28, "rev-vdW-DF2": -1.92, "RPBE-D3": -1.75, "HSE06-D3": -2.4, "ωB97M-V": -2.32}], "agreement": {"margin": 0.05, "all methods": {"on_each_member's_sign": {"agree": 4, "disagree": 0}, "on_each_pair's_order": {"agree": 5, "disagree": 1}}, "rev-vdW-DF2 against r²SCAN+rVV10": {"on_each_member's_sign": {"agree": 4, "disagree": 0}, "on_each_pair's_order": {"agree": 5, "disagree": 0, "too_close_to_tell": 1}, "mean_difference": 0.383, "mean_absolute_difference_as_percent_of_the_mean_size": 15.4, "mean_absolute_difference_in_changes_between_members_as_percent_of_their_mean_size": 12.3}, "RPBE-D3 against r²SCAN+rVV10": {"on_each_member's_sign": {"agree": 4, "disagree": 0}, "on_each_pair's_order": {"agree": 5, "disagree": 0, "too_close_to_tell": 1}, "mean_difference": 0.542, "mean_absolute_difference_as_percent_of_the_mean_size": 21.9, "mean_absolute_difference_in_changes_between_members_as_percent_of_their_mean_size": 22.7}, "HSE06-D3 against r²SCAN+rVV10": {"on_each_member's_sign": {"agree": 4, "disagree": 0}, "on_each_pair's_order": {"agree": 5, "disagree": 0, "too_close_to_tell": 1}, "mean_difference": -0.133, "mean_absolute_difference_as_percent_of_the_mean_size": 5.3, "mean_absolute_difference_in_changes_between_members_as_percent_of_their_mean_size": 6.7}, "ωB97M-V against r²SCAN+rVV10": {"on_each_member's_sign": {"agree": 4, "disagree": 0}, "on_each_pair's_order": {"agree": 5, "disagree": 0, "too_close_to_tell": 1}, "mean_difference": -0.04, "mean_absolute_difference_as_percent_of_the_mean_size": 1.6, "mean_absolute_difference_in_changes_between_members_as_percent_of_their_mean_size": 5.5}}}]}